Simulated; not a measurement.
{"series": "Adsorption of single atoms on TiN(111), with a full layer of O in the places of the next N, and H on one O in three, beyond DFT", "what_changes": "the element", "about": "These values are gathered from the members' own records, and the series may have further members that aren't given here. A pair of members is compared in the methods that have both. The methods disagree on it if two put it in opposite orders, each by more than any stated margin, and it's otherwise too close to tell if one is within that margin. Signs are counted likewise. A percentage is null where the mean size is within the margin. Agreement between methods doesn't show that they're right.", "quantities": [{"quantity": "adsorption energy, in eV", "methods_and_checks": ["Plane-wave PAW DFT, with one adsorbate in a periodic slab's cell. A learned potential proposed the poses, r²SCAN+rVV10 relaxed the best, and the other functionals took its lowest structure, which they relaxed again on metals and left as it was elsewhere, so another form may be lower in them. Each value is for the lowest structure found in which the adsorbate stays whole, counted from the clean slab and the free adsorbate, and is negative for binding. A member that reacted in every start, or in effect in its lowest structure, is missing. Reactions weren't searched for and no barrier was calculated, so a member with no remark on a lower product may be only metastable too. Members can also differ in their cell, as each one's coverage shows, and unlike surfaces in their slab's thickness and in how fully they're ended. The methods beyond DFT are single points on r²SCAN+rVV10's structures. The RPA takes the whole slab and PBEsol's orbitals, and rSE adds renormalised single excitations. A CCSD(T)-corrected value is RPA+rSE's on the slab, or failing that r²SCAN+rVV10's, plus CCSD(T)'s difference from it on a capped cluster."], "members": [{"member": "H", "note": "1.1 per nm²; H bonded to the surface's O at 0.96 Å; the search also met a lower product of a reaction, at -2.60 eV in r²SCAN+rVV10; in r²SCAN+rVV10 its class is unchecked against measurements; in RPA its class is unchecked against measurements", "RPA": -1.98, "r²SCAN+rVV10": -1.8, "rev-vdW-DF2": -1.94, "vdW-DF2": -1.79, "RPBE": -1.7}, {"member": "N", "note": "1.1 per nm²; N bonded to the surface's Ti at 1.85 Å, with 3 Ti–N and 2 Ti–O bonds of the slab opened; in r²SCAN+rVV10 its class is unchecked against measurements; in RPA its class is unchecked against measurements", "RPA": -4.53, "r²SCAN+rVV10": -5.29, "rev-vdW-DF2": -5.31, "vdW-DF2": -6.15, "RPBE": -5.4}, {"member": "O", "note": "1.1 per nm²; O bonded to the surface's Ti at 1.82 Å, with 3 Ti–N and 2 Ti–O bonds of the slab opened; in r²SCAN+rVV10 its class is unchecked against measurements; in RPA its class is unchecked against measurements", "RPA": -5.38, "r²SCAN+rVV10": -6.28, "rev-vdW-DF2": -6.27, "vdW-DF2": -6.85, "RPBE": -6.19}, {"member": "F", "note": "1.1 per nm²; F bonded to the surface's Ti at 1.77 Å, with 3 Ti–N bonds of the slab opened; in r²SCAN+rVV10 its class is unchecked against measurements; in RPA its class is unchecked against measurements", "RPA": -3.54, "r²SCAN+rVV10": -4.32, "rev-vdW-DF2": -4.41, "vdW-DF2": -4.97, "RPBE": -4.39}, {"member": "Cl", "note": "1.1 per nm²; Cl bonded to the surface's Ti at 2.22 Å, with 3 Ti–N bonds of the slab opened; in r²SCAN+rVV10 its class is unchecked against measurements; in RPA its class is unchecked against measurements", "RPA": -2.16, "r²SCAN+rVV10": -2.82, "rev-vdW-DF2": -2.69, "vdW-DF2": -3.22, "RPBE": -2.74}], "agreement": {"margin": 0.05, "all methods": {"on_each_member's_sign": {"agree": 5, "disagree": 0}, "on_each_pair's_order": {"agree": 10, "disagree": 0}}, "r²SCAN+rVV10 against RPA": {"on_each_member's_sign": {"agree": 5, "disagree": 0}, "on_each_pair's_order": {"agree": 10, "disagree": 0}, "mean_difference": -0.584, "mean_absolute_difference_as_percent_of_the_mean_size": 18.6, "mean_absolute_difference_in_changes_between_members_as_percent_of_their_mean_size": 24.9}, "rev-vdW-DF2 against RPA": {"on_each_member's_sign": {"agree": 5, "disagree": 0}, "on_each_pair's_order": {"agree": 10, "disagree": 0}, "mean_difference": -0.606, "mean_absolute_difference_as_percent_of_the_mean_size": 17.7, "mean_absolute_difference_in_changes_between_members_as_percent_of_their_mean_size": 24.0}, "vdW-DF2 against RPA": {"on_each_member's_sign": {"agree": 5, "disagree": 0}, "on_each_pair's_order": {"agree": 10, "disagree": 0}, "mean_difference": -1.08, "mean_absolute_difference_as_percent_of_the_mean_size": 32.8, "mean_absolute_difference_in_changes_between_members_as_percent_of_their_mean_size": 43.9}, "RPBE against RPA": {"on_each_member's_sign": {"agree": 5, "disagree": 0}, "on_each_pair's_order": {"agree": 10, "disagree": 0}, "mean_difference": -0.566, "mean_absolute_difference_as_percent_of_the_mean_size": 19.3, "mean_absolute_difference_in_changes_between_members_as_percent_of_their_mean_size": 28.0}}}]}